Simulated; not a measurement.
{"formula": "FrLiCO3", "space_group": "P2_1/c", "property": "Bader charges", "method": {"name": "r²SCAN, with Bader's analysis of the density", "program": "our DFT code", "known_error": "In our tests on over 100 crystals, our DFT code's and VASP's mean charges of an element differed by 0.01 e in the median, and by about 0.3 e at most, in perchlorates, where our DFT code's match a calculation with all the electrons."}, "notes": ["A Bader charge is not an oxidation state: in a salt it's usually smaller, and in an alloy it also counts how the atoms share the space.", "Our own script averages the atoms' charges, and gives any maximum of the density on a bond between two like atoms of a non-metal or metalloid to those atoms.", "The values leave out spin–orbit coupling.", "The remaining notes are on the crystal's structure and ground state.", "Nearly all the compounds of Fr from which the hull is built are copies of like elements' compounds, so a missing competing phase is likelier than usual.", "The gap in r²SCAN is typically 20 to 30% too narrow, by our tests."], "structure": {"cell": {"a": 7.476, "b": 7.165, "c": 8.184, "beta": 118}, "sites": [["Fr", "4e", 0.1607, 0.1304, 0.3211], ["Li", "4e", 0.4181, 0.5768, 0.3173], ["C", "4e", 0.3289, 0.6685, 0.6047], ["O", "4e", 0.1987, 0.704, 0.0789], ["O", "4e", 0.2982, 0.5393, 0.4843], ["O", "4e", 0.4981, 0.666, 0.7591]], "relaxed_in": "r²SCAN", "starting_structure": "a guess, made by putting other elements into another crystal's structure, with its cell estimated from like compounds, by learned potentials and a fit to DFT's volumes"}, "values": {"mean_charges_e": {"Fr": 0.91, "Li": 0.9, "C": 2.31, "O": -1.37}, "mean_basin_volumes_Å3": {"Fr": 38.9, "Li": 3.1, "C": 3.3, "O": 17.1}}, "ground_state": {"method": "r²SCAN", "program": "our DFT code", "energy_above_hull_meV_per_atom": 0, "magnetic_order": "none"}, "run_times": {"this_property": ["Our DFT code, r²SCAN single point with Bader charges (24 atoms, 120 k-points): 24 s on 16 vCPUs (Intel Xeon)."]}}